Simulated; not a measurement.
{"formula": "Cs2Al2O(OH)6", "space_group": "Aea2", "property": "effective masses", "method": {"name": "r²SCAN without spin–orbit coupling or phonons, as the bare bands' conductivity masses, averaged over each edge's carriers at 300 K", "program": "The DFT code and BoltzTraP2 26.3.1", "known_error": "We have no test on bands as narrow as its holes', whose masses depend strongly on the functional, and whose real carriers often hop as small polarons, while in our tests the electrons' masses of 12 semiconductors were 8% off HSE06's."}, "notes": ["A carrier's mass is the harmonic mean over directions.", "The distance to the next band is the least at one k-point, among the states within 0.1 eV of the edge.", "A density-of-states mass gives the effective density of states at 300 K, and can lie under the conductivity mass where a band isn't parabolic.", "The remaining notes are on the crystal's structure and ground state.", "The gap in r²SCAN is typically 20 to 30% too narrow, by our tests."], "structure": {"cell": {"a": 10.609, "b": 7.831, "c": 10.561}, "sites": [["Cs", "8b", 0.2046, 0.0187, 0], ["Al", "8b", 0.0042, 0.2942, 0.2302], ["O", "4a", 0, 0, 0.7875], ["O", "8b", 0.0354, 0.2236, 0.5683], ["O", "8b", 0.113, 0.3282, 0.81], ["O", "8b", 0.1477, 0.1863, 0.2583], ["H", "8b", 0.0095, 0.3252, 0.9979], ["H", "8b", 0.1185, 0.4497, 0.791], ["H", "8b", 0.2285, 0.2434, 0.2705]], "relaxed_in": "r²SCAN", "starting_structure": "a guess, made by putting other elements into another crystal's structure, and relaxing or resizing it with learned potentials"}, "values": {"electron_mass_mₑ": 0.45, "electron_density_of_states_mass_mₑ": 0.44, "effective_density_of_conduction_states_at_300_K_per_cm3": 7.4e+18, "conduction_bottom_at": "Γ", "distance_to_the_next_conduction_band_eV": 1.36, "hole_mass_mₑ": 22, "hole_masses_by_direction_mₑ": {"along b": 16, "along c": 19, "along a": 46}, "hole_density_of_states_mass_mₑ": 18, "effective_density_of_valence_states_at_300_K_per_cm3": 1.8e+21, "valence_top_at": "Γ", "distance_to_the_next_valence_band_eV": 0.0}, "ground_state": {"method": "r²SCAN", "program": "dft", "energy_above_hull_meV_per_atom": 0, "magnetic_order": "none"}, "run_times": {"this_property": ["r²SCAN single point with band energies, 5 runs (34 atoms, 32 k-points): from 19 s (bands at 32 k-points) to 2.4 min (bands at 320 k-points) on 16 vCPUs, summing to 5.1 min.", "BoltzTraP2, band interpolation and Boltzmann transport (34 atoms, 9 bands, 230 irreducible k-points): 4 s on 4 vCPUs (AMD EPYC).", "Together these used 82 vCPU-minutes."]}}